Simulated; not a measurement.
{"formula": "LaCu4Sb3", "space_group": "P4/mmm", "property": "Bader charges", "method": {"name": "r²SCAN, with Bader's analysis of the density", "program": "our DFT code", "known_error": "In our tests on over 100 crystals, our DFT code's and VASP's mean charges of an element differed by 0.01 e in the median, and by about 0.3 e at most, in perchlorates, where our DFT code's match a calculation with all the electrons."}, "notes": ["Sites are numbered by element in the order of the structure's list, and are given only where an element's atoms differ by 0.05 e or more.", "A Bader charge is not an oxidation state: in a salt it's usually smaller, and in an alloy it also counts how the atoms share the space.", "Our own script averages the atoms' charges, and gives any maximum of the density on a bond between two like atoms of a non-metal or metalloid to those atoms.", "Electrons between the atoms, as in an electride, count as an atom's unless the density has a maximum there.", "The values leave out spin–orbit coupling."], "caution": "The crystal's structure or ground state is in some doubt; see the notes after the results.", "structure": {"cell": {"a": 4.549, "c": 7.971}, "sites": [["La", "1a", 0, 0, 0], ["Cu", "4i", 0, 0.5, 0.3319], ["Sb", "1b", 0, 0, 0.5], ["Sb", "2h", 0.5, 0.5, 0.1772]], "relaxed_in": "r²SCAN", "starting_structure": "a guess, made by putting other elements into a known structure and scaling its cell"}, "values": {"mean_charges_e": {"La": 1.54, "Cu": -0.02, "Sb": -0.49}, "charges_of_unlike_sites_e": {"Sb1": -0.32, "Sb2": -0.57}, "mean_basin_volumes_Å3": {"La": 24.0, "Cu": 15.3, "Sb": 26.5}}, "ground_state": {"method": "r²SCAN", "program": "our DFT code", "energy_above_hull_meV_per_atom": 131, "magnetic_order": "none"}, "notes_on_the_results": {"notes": ["The remaining notes are on the crystal's structure and ground state.", "Another structure of this formula, one built by analogy with a form of LaCu₄P₃, in space group P4/nmm, lies 30 meV per atom below the crystal."]}, "run_times": {"this_property": ["Our DFT code, r²SCAN single point with Bader charges (8 atoms, 512 k-points): 25 s on 4 vCPUs (AMD EPYC)."]}}